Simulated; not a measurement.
{"subject": "Diffusion of B along the Σ3 (112)[1-10] symmetric tilt boundary of Ir (fcc)", "series": ["Solutes and the host's own atoms diffusing along the Σ3 (112)[1-10] symmetric tilt boundary of Ir (fcc), in which the moving element changes", "Diffusion of B along grain boundaries of Ir (fcc), in which the boundary changes", "Diffusion of B along the Σ3 (112)[1-10] symmetric tilt boundary of metals, in which the host changes"], "method": "Plane-wave PAW r²SCAN, at a cutoff of 570 eV, with no spin–orbit coupling, zero-point energy, tunnelling or entropy. The periodic cell has 128 sites and one defect, 8.6 Å from its images. Its size is fixed, as are the atoms at its second boundary, 12.8 Å away. The perfect crystal's cell has 108 sites, and meshes that are about as dense. A learned potential proposed the defect's forms and the hops between them, some of several atoms at once, within about 4.5 Å of the boundary. An optimiser of ours then relaxed on r²SCAN's forces the forms that might be lowest, and the forms and saddles of the lowest routes, aiming at 0.03 eV/Å, on 5 k-points and with a Gaussian smearing of 0.25 eV. Those runs had no spin. Hops in which atoms pass from site to site in a ring round the cell were left out. Each relaxed hop was traced from end to end, in steps that move no atom by more than about 1 Å, so a short one may have no points but its ends and its top. No frequencies were calculated. Each energy is a single point on 31 k-points, with a search for lower electronic states, extrapolated from a smearing of 0.15 eV. There the program solves a few k-points and interpolates to the rest, and the search's trials take a coarser mesh. The other methods are such single points on r²SCAN's deciding structures, on 31 k-points, scaled to their own volume of Ir: PBEsol (330 eV, lengths × 0.9959) and RPBE (330 eV, lengths × 1.011). Lengths, charges and moments are r²SCAN's. A route is a chain of hops that carries B on without end, at least partly along the named direction, and its migration barrier is its highest point over that defect's lowest form. Each activation energy counts from the lowest state in its own cell, so where the boundary binds the mover it can have a higher one than the crystal and still carry more. An activation energy adds the cost of forming that defect from the lowest state of B in the same cell, with the host's atoms taken from or given to the perfect crystal. B was made to travel only as an interstitial.", "known_errors": "In random cases without a gap, a second search, twice as hard and on another potential, changed the easiest direction's value by 0.03 eV on average (2% of the mean value), and by over 0.1 eV in 4 of 32, and the other direction's by 0.02 eV on average (1% of the mean value), and by over 0.1 eV in 3 of 32. In tests, mostly of metals' grain boundaries, a new search in a cell of about twice the area changed the easiest direction's value by 0.15 eV on average (8% of the mean value), and by over 0.1 eV in 7 of 12, and the other direction's by 0.13 eV on average (6% of the mean value), and by over 0.1 eV in 3 of 11. One ordered boundary or interface at 0 K isn't a real one, which is more disordered and has many routes.", "lab_check": "This sort missed its lab check, of activation energies in metals. Differences between guests in one metal were off by 0.41 eV, or 148% of their measured size. Differences between metals' self-diffusion were off by 0.50 eV, or 54% of their measured size. Most guests' measurements are of the triple product, which includes segregation, and were compared with the route's top over the guest in the perfect crystal. The median of three of our higher-energy boundaries stood for a polycrystal. Each was taken in its easiest direction, though a real polycrystal needs the harder ones too.", "clean_boundary": {"method": "r²SCAN", "crystal": "fcc", "sigma": 3, "disorientation_deg": 60.0, "energy_J_m2": 0.97, "excess_volume_A": 0.23, "work_of_separation_J_m2": 4.98, "roomiest_hole_radius_A": 2.07, "roomiest_hole_radius_in_the_bulk_A": 1.92, "repeat_in_coincidence_cells": 1, "found_by": "A search of 2,336 trials on interatomic potentials, ranked by the learned PET-MAD, varied the grains' slide, the boundary's number of atoms and its repeat, at the crystal's composition. r²SCAN relaxed the lowest candidates, and this is the lowest of those that ended soundly, or the simplest that ties with it."}, "in_the_perfect_crystal": [{"defect": "B on a site", "searched": {"PET-MAD": {"starts": 5, "forms": 1}, "r²SCAN": {"forms": 1}}, "forms": [{"form": "A", "B": {"neighbours_A": {"Ir": [2.04, 2.04, 2.04, 2.05, 2.47]}, "next_atom_beyond_those_A": 3.06, "Voronoi_volume_A3": 12.5, "from_the_nearest_Ir_site_A": 1.39, "Bader_charge_e": 0.48}, "over_the_lowest_form_eV": {"r²SCAN": 0.0}}], "lowest_form_over_the_lowest_state_of_B_here_eV": {"r²SCAN": 0.61, "PBEsol": 0.79, "RPBE": 0.68}}, {"defect": "B as an interstitial", "searched": {"PET-MAD": {"starts": 23, "forms": 2, "paths": 8}, "r²SCAN": {"forms": 2, "paths": 1}}, "forms": [{"form": "A", "B": {"neighbours_A": {"Ir": [2.05, 2.05, 2.05, 2.05, 2.05, 2.05]}, "next_atom_beyond_those_A": 3.36, "Voronoi_volume_A3": 8.7, "Bader_charge_e": 0.39}, "over_the_lowest_form_eV": {"r²SCAN": 0.0}}, {"form": "B", "B": {"neighbours_A": {"Ir": [1.92, 1.93, 1.93, 1.93]}, "next_atom_beyond_those_A": 3.2, "Voronoi_volume_A3": 10.5, "Bader_charge_e": 1.04}, "over_the_lowest_form_eV": {"r²SCAN": 2.33}}], "lowest_form_over_the_lowest_state_of_B_here_eV": {"r²SCAN": 0.0, "PBEsol": 0.0, "RPBE": 0.0}, "main_hops": [{"hop": 1, "between_forms": ["A", "B"], "atoms_that_move_A": [["B", 1.66]], "B_at_the_top": {"neighbours_A": {"Ir": [1.89, 1.89, 1.89, 2.1]}, "next_atom_beyond_those_A": 2.86, "Voronoi_volume_A3": 10.2, "Bader_charge_e": 1.07}, "top_over_its_two_ends_eV": {"r²SCAN": [2.4, 0.07]}, "top_over_the_lowest_form_eV": {"r²SCAN": 2.4}}], "lowest_route_in_any_direction": {"hops_in_a_repeat": 2, "repeat_A": 2.72, "highest_hop": 1, "migration_barrier_eV": {"r²SCAN": 2.4, "PBEsol": 2.5, "RPBE": 2.26}}}], "at_the_boundary": [{"defect": "B on a site", "searched": {"PET-MAD": {"starts": 22, "forms": 8}, "r²SCAN": {"forms": 2}}, "forms": [{"form": "A", "B": {"height_A": 0.28, "neighbours_A": {"Ir": [2.19, 2.19, 2.2, 2.2, 2.25, 2.25]}, "next_atom_beyond_those_A": 2.95, "Voronoi_volume_A3": 12.2, "from_the_nearest_Ir_site_A": 1.76, "Bader_charge_e": 0.3}, "over_the_lowest_form_eV": {"r²SCAN": 0.0}}], "lowest_form_over_the_lowest_state_of_B_here_eV": {"r²SCAN": 0.97, "PBEsol": 1.14, "RPBE": 0.96}}, {"defect": "B as an interstitial", "searched": {"PET-MAD": {"starts": 69, "forms": 14, "paths": 162}, "r²SCAN": {"forms": 2, "paths": 4, "further_tops_looked_at": 23}}, "forms": [{"form": "A", "B": {"height_A": 0.46, "neighbours_A": {"Ir": [2.08, 2.11, 2.11, 2.25, 2.25, 2.37, 2.37]}, "next_atom_beyond_those_A": 2.78, "Voronoi_volume_A3": 9.8, "Bader_charge_e": 0.36}, "over_the_lowest_form_eV": {"r²SCAN": 0.0}}, {"form": "B", "B": {"height_A": 0.24, "neighbours_A": {"Ir": [1.97, 2.03, 2.03, 2.18, 2.18]}, "next_atom_beyond_those_A": 3.21, "Voronoi_volume_A3": 11.2, "Bader_charge_e": 0.48}, "over_the_lowest_form_eV": {"r²SCAN": 1.06}}], "lowest_form_over_the_lowest_state_of_B_here_eV": {"r²SCAN": 0.0, "PBEsol": 0.0, "RPBE": 0.0}, "main_hops": [{"hop": 1, "between_forms": ["A", "B"], "atoms_that_move_A": [["B", 1.41]], "B_at_the_top": {"height_A": 0.27, "neighbours_A": {"Ir": [1.98, 2.02, 2.04, 2.08, 2.35]}, "next_atom_beyond_those_A": 3.0, "Voronoi_volume_A3": 11.1, "Bader_charge_e": 0.52}, "top_over_its_two_ends_eV": {"r²SCAN": [1.07, 0.01]}, "top_over_the_lowest_form_eV": {"r²SCAN": 1.07}}, {"hop": 2, "between_forms": ["A", "B"], "atoms_that_move_A": [["B", 3.41]], "B_at_the_top": {"height_A": 0.7, "neighbours_A": {"Ir": [1.87, 1.91, 1.91, 2.19]}, "next_atom_beyond_those_A": 2.58, "Voronoi_volume_A3": 10.7, "Bader_charge_e": 1.1}, "top_over_its_two_ends_eV": {"r²SCAN": [3.59, 2.52]}, "top_over_the_lowest_form_eV": {"r²SCAN": 3.59}}], "lowest_route_along_[1-10]": {"hops_in_a_repeat": 2, "repeat_A": {"[1-10]": 2.72, "[11-1]": 0.0}, "highest_hop": 1, "migration_barrier_eV": {"r²SCAN": 1.07, "PBEsol": 1.19, "RPBE": 1.02}}, "lowest_route_along_[11-1]": {"hops_in_a_repeat": 4, "repeat_A": {"[1-10]": 5.44, "[11-1]": 6.66}, "highest_hop": 2, "migration_barrier_eV": {"r²SCAN": 3.59, "PBEsol": 3.91, "RPBE": 3.35}}}], "result": {"in the perfect crystal": {"carried_in_r²SCAN_by": "B as an interstitial", "activation_energy_eV": {"r²SCAN": 2.4, "PBEsol": 2.5, "RPBE": 2.26}}, "along [1-10]": {"carried_in_r²SCAN_by": "B as an interstitial", "activation_energy_eV": {"r²SCAN": 1.07, "PBEsol": 1.19, "RPBE": 1.02}}, "along [11-1]": {"carried_in_r²SCAN_by": "B as an interstitial", "activation_energy_eV": {"r²SCAN": 3.59, "PBEsol": 3.91, "RPBE": 3.35}}, "segregation_energy_eV_negative_if_bound": {"r²SCAN": -1.59, "PBEsol": -1.73, "RPBE": -1.45}, "easiest_top_over_the_lowest_state_in_the_perfect_crystal_eV": {"r²SCAN": -0.52, "PBEsol": -0.54, "RPBE": -0.43}, "easiest_direction_less_the_perfect_crystal_eV": {"r²SCAN": -1.33, "PBEsol": -1.31, "RPBE": -1.24}, "agreement": "The methods agree on the sign. In r²SCAN, PBEsol and RPBE the activation energy is lower along the boundary. They span 0.09 eV, or 7% of the largest.", "with_the_segregation_energy_counted": {"about": "That difference plus the segregation energy is the change in the activation energy of the flux of B, while it's dilute and in equilibrium with the perfect crystal. A strongly bound one soon fills its sites, and then gains less.", "easiest_direction_less_the_perfect_crystal_eV": {"r²SCAN": -2.92, "PBEsol": -3.04, "RPBE": -2.69}, "agreement": "The methods agree on the sign. In r²SCAN, PBEsol and RPBE that flux has a lower activation energy along the boundary. They span 0.35 eV, or 12% of the largest."}, "log10_rates": {"about": "The common logarithm of (kT/h) exp(−E/kT), per second, with that activation energy as E. The prefactor is assumed, and entropies and correlation are left out, so it may be off by a few powers of ten.", "at_100_C": {"easiest direction": {"r²SCAN": -1.6, "PBEsol": -3.2, "RPBE": -0.9, "spread": 2.3}, "perfect crystal": {"r²SCAN": -19.5, "PBEsol": -20.9, "RPBE": -17.6, "spread": 3.3}}, "at_400_C": {"easiest direction": {"r²SCAN": 5.1, "PBEsol": 4.2, "RPBE": 5.5, "spread": 1.3}, "perfect crystal": {"r²SCAN": -4.8, "PBEsol": -5.6, "RPBE": -3.8, "spread": 1.8}}}}, "structures": {"of": "B as an interstitial, at the boundary, relaxed in r²SCAN", "cell_A": [[5.4376, 6.6597, 0.0], [-5.4376, 6.6597, 0.0], [0.0, 0.0, 25.5687]], "boundary_at_z_A": 12.78, "symbols": "Ir Ir Ir Ir Ir Ir Ir Ir Ir Ir Ir Ir Ir Ir Ir Ir Ir Ir Ir Ir Ir Ir Ir Ir Ir Ir Ir Ir Ir Ir Ir Ir Ir Ir Ir Ir Ir Ir Ir Ir Ir Ir Ir Ir Ir Ir Ir Ir Ir Ir Ir Ir Ir Ir Ir Ir Ir Ir Ir Ir Ir Ir Ir Ir Ir Ir Ir Ir Ir Ir Ir Ir Ir Ir Ir Ir Ir Ir Ir Ir Ir Ir Ir Ir Ir Ir Ir Ir Ir Ir Ir Ir Ir Ir Ir Ir Ir Ir Ir Ir Ir Ir Ir Ir Ir Ir Ir Ir Ir Ir Ir Ir Ir Ir Ir Ir Ir Ir Ir Ir Ir Ir Ir Ir Ir Ir Ir Ir B", "lowest_form_A": [[-0.68, 8.27, 0.54], [-2.04, 12.76, 1.37], [-2.04, 9.43, 24.2], [-0.68, 11.6, 25.03], [2.04, 1.61, 0.54], [0.68, 6.1, 1.37], [0.68, 2.77, 24.2], [2.04, 4.94, 25.03], [2.04, 8.27, 0.54], [0.68, 12.76, 1.37], [0.68, 9.43, 24.2], [2.04, 11.6, 25.03], [4.76, 8.27, 0.54], [3.4, 12.76, 1.37], [3.4, 9.43, 24.2], [4.76, 11.6, 25.03], [-0.68, 10.52, 2.0], [-2.04, 8.32, 2.84], [-0.68, 12.76, 3.69], [-2.04, 10.54, 4.38], [-0.68, 8.33, 5.21], [-2.04, 12.78, 6.03], [-0.68, 10.54, 6.73], [-2.04, 8.33, 7.55], [-0.68, 12.78, 8.37], [-2.03, 10.55, 9.06], [-0.69, 8.33, 9.93], [-2.03, 12.8, 10.76], [-0.66, 10.56, 11.38], [-2.01, 8.36, 12.24], [-2.03, 11.74, 13.32], [-0.67, 7.21, 14.17], [-2.02, 9.44, 14.8], [-0.68, 11.66, 15.65], [-2.04, 7.23, 16.49], [-0.68, 9.44, 17.22], [-2.04, 11.66, 18.01], [-0.68, 7.21, 18.83], [-2.04, 9.45, 19.54], [-0.68, 11.66, 20.36], [-2.04, 7.21, 21.18], [-0.68, 9.42, 21.88], [-2.04, 11.65, 22.73], [-0.68, 7.19, 23.56], [2.04, 3.86, 2.0], [0.68, 1.66, 2.84], [2.04, 6.1, 3.69], [0.68, 3.88, 4.38], [2.04, 1.67, 5.21], [0.68, 6.12, 6.03], [2.04, 3.88, 6.73], [0.68, 1.67, 7.55], [2.04, 6.12, 8.38], [0.67, 3.89, 9.06], [2.03, 1.66, 9.9], [0.67, 6.14, 10.76], [2.04, 3.96, 11.33], [0.65, 1.7, 12.24], [0.66, 5.08, 13.32], [2.04, 0.52, 14.17], [0.65, 2.78, 14.8], [2.04, 5.03, 15.66], [0.68, 0.57, 16.49], [2.04, 2.78, 17.21], [0.68, 5.0, 18.01], [2.04, 0.55, 18.83], [0.68, 2.79, 19.54], [2.04, 5.0, 20.36], [0.68, 0.55, 21.18], [2.04, 2.76, 21.88], [0.68, 5.0, 22.73], [2.04, 0.53, 23.56], [2.04, 10.52, 2.0], [0.68, 8.32, 2.84], [2.04, 12.76, 3.69], [0.68, 10.54, 4.38], [2.04, 8.33, 5.2], [0.68, 12.78, 6.02], [2.04, 10.54, 6.74], [0.68, 8.33, 7.56], [2.04, 12.77, 8.37], [0.68, 10.56, 9.07], [2.03, 8.34, 9.93], [0.68, 12.79, 10.76], [2.04, 10.56, 11.4], [0.68, 8.38, 12.24], [0.67, 11.7, 13.33], [2.04, 7.24, 14.16], [0.67, 9.46, 14.81], [2.04, 11.64, 15.64], [0.68, 7.23, 16.49], [2.04, 9.44, 17.2], [0.68, 11.66, 18.01], [2.04, 7.21, 18.83], [0.68, 9.44, 19.55], [2.04, 11.66, 20.36], [0.68, 7.21, 21.18], [2.04, 9.42, 21.88], [0.68, 11.65, 22.73], [2.04, 7.19, 23.56], [4.76, 10.52, 2.0], [3.4, 8.32, 2.84], [4.76, 12.76, 3.69], [3.4, 10.54, 4.38], [4.76, 8.33, 5.21], [3.4, 12.78, 6.02], [4.75, 10.54, 6.73], [3.4, 8.33, 7.56], [4.76, 12.78, 8.37], [3.4, 10.56, 9.07], [4.76, 8.33, 9.93], [3.39, 12.79, 10.76], [4.74, 10.56, 11.38], [3.4, 8.38, 12.24], [3.4, 11.7, 13.33], [4.74, 7.21, 14.17], [3.4, 9.46, 14.81], [4.75, 11.66, 15.65], [3.4, 7.23, 16.49], [4.75, 9.44, 17.22], [3.4, 11.66, 18.01], [4.76, 7.21, 18.83], [3.39, 9.44, 19.55], [4.76, 11.66, 20.36], [3.4, 7.21, 21.18], [4.76, 9.42, 21.88], [3.4, 11.66, 22.73], [4.76, 7.19, 23.56], [-3.4, 9.81, 13.25]], "top_of_the_easiest_route_A": [[-0.68, 8.27, 0.54], [-2.04, 12.76, 1.37], [-2.04, 9.43, 24.2], [-0.68, 11.6, 25.03], [2.04, 1.61, 0.54], [0.68, 6.1, 1.37], [0.68, 2.77, 24.2], [2.04, 4.94, 25.03], [2.04, 8.27, 0.54], [0.68, 12.76, 1.37], [0.68, 9.43, 24.2], [2.04, 11.6, 25.03], [4.76, 8.27, 0.54], [3.4, 12.76, 1.37], [3.4, 9.43, 24.2], [4.76, 11.6, 25.03], [-0.68, 10.52, 2.0], [-2.04, 8.32, 2.84], [-0.68, 12.75, 3.69], [-2.04, 10.53, 4.38], [-0.68, 8.32, 5.21], [-2.05, 12.76, 6.02], [-0.69, 10.53, 6.74], [-2.04, 8.31, 7.55], [-0.68, 12.76, 8.36], [-2.05, 10.54, 9.06], [-0.69, 8.3, 9.92], [-2.04, 12.8, 10.68], [-0.69, 10.54, 11.4], [-2.01, 8.24, 12.23], [-2.03, 12.04, 13.17], [-0.65, 7.23, 14.19], [-2.03, 9.4, 14.93], [-0.68, 11.7, 15.64], [-2.04, 7.24, 16.52], [-0.67, 9.47, 17.23], [-2.04, 11.68, 18.01], [-0.68, 7.22, 18.85], [-2.04, 9.46, 19.55], [-0.68, 11.67, 20.37], [-2.04, 7.22, 21.19], [-0.68, 9.43, 21.88], [-2.04, 11.66, 22.73], [-0.68, 7.19, 23.57], [2.04, 3.86, 2.0], [0.68, 1.66, 2.84], [2.04, 6.09, 3.69], [0.68, 3.87, 4.38], [2.04, 1.66, 5.21], [0.67, 6.1, 6.01], [2.03, 3.87, 6.74], [0.67, 1.65, 7.55], [2.02, 6.1, 8.36], [0.66, 3.87, 9.05], [2.02, 1.63, 9.91], [0.66, 6.11, 10.75], [2.01, 3.92, 11.37], [0.67, 1.7, 12.23], [0.66, 5.1, 13.32], [2.02, 0.57, 14.18], [0.7, 2.85, 14.8], [2.04, 5.05, 15.64], [0.68, 0.6, 16.52], [2.04, 2.81, 17.22], [0.68, 5.02, 18.01], [2.04, 0.56, 18.85], [0.68, 2.8, 19.55], [2.04, 5.01, 20.37], [0.68, 0.56, 21.19], [2.04, 2.78, 21.88], [0.68, 5.0, 22.73], [2.04, 0.53, 23.57], [2.04, 10.52, 2.0], [0.68, 8.32, 2.84], [2.04, 12.75, 3.69], [0.68, 10.53, 4.38], [2.03, 8.32, 5.2], [0.68, 12.76, 6.01], [2.03, 10.53, 6.74], [0.67, 8.31, 7.55], [2.03, 12.75, 8.36], [0.67, 10.53, 9.07], [2.03, 8.32, 9.93], [0.67, 12.76, 10.76], [2.03, 10.53, 11.42], [0.68, 8.36, 12.24], [0.68, 11.75, 13.32], [2.02, 7.3, 14.22], [0.66, 9.51, 14.8], [2.04, 11.68, 15.63], [0.68, 7.26, 16.52], [2.04, 9.47, 17.2], [0.68, 11.68, 18.01], [2.04, 7.22, 18.85], [0.69, 9.46, 19.56], [2.04, 11.67, 20.36], [0.68, 7.22, 21.19], [2.04, 9.43, 21.88], [0.68, 11.66, 22.73], [2.04, 7.19, 23.57], [4.76, 10.52, 2.0], [3.4, 8.32, 2.83], [4.75, 12.75, 3.69], [3.39, 10.53, 4.38], [4.75, 8.32, 5.2], [3.39, 12.76, 6.02], [4.74, 10.53, 6.73], [3.39, 8.31, 7.55], [4.75, 12.75, 8.36], [3.39, 10.53, 9.07], [4.75, 8.32, 9.93], [3.38, 12.72, 10.7], [4.75, 10.54, 11.41], [3.4, 8.37, 12.24], [3.4, 11.74, 13.32], [4.78, 7.3, 14.22], [3.4, 9.5, 14.81], [4.76, 11.68, 15.64], [3.4, 7.26, 16.51], [4.76, 9.47, 17.2], [3.4, 11.67, 18.01], [4.76, 7.22, 18.84], [3.4, 9.46, 19.54], [4.76, 11.67, 20.36], [3.4, 7.22, 21.19], [4.76, 9.43, 21.88], [3.4, 11.66, 22.73], [4.76, 7.19, 23.57], [-2.3, 10.08, 13.05]]}, "run_times": ["search for forms and paths on the learned potential PET-MAD, 17 runs (108 to 129 atoms): 2 to 1,665 s each on 8 vCPUs (AMD EPYC, Intel Xeon).", "search for forms and paths on the learned potential PET-MAD (129 atoms): 1,923 s on 16 vCPUs (Intel Xeon).", "force constants on the learned potential PET-MAD, from which DFT's optimiser starts, 7 runs (128 to 129 atoms): 35 to 70 s each on 8 vCPUs (AMD EPYC, Intel Xeon).", "r²SCAN relaxations of forms, paths and saddles in the DFT code, 12 runs (128 to 129 atoms): 14 to 82 s each on one H100.", "r²SCAN single point, with a search for lower electronic states, in the DFT code, 8 runs (109 to 129 atoms): 42 to 58 s each on one H100.", "PBEsol stresses of the perfect crystal, for its lattice, in the DFT code (1 atoms): 5 s on 16 vCPUs (AMD EPYC).", "PBEsol single point, with a search for lower electronic states, in the DFT code, 4 runs (128 to 129 atoms): 20 to 28 s each on one H100.", "RPBE stresses of the perfect crystal, for its lattice, in the DFT code (1 atoms): 5 s on 16 vCPUs (AMD EPYC).", "RPBE single point, with a search for lower electronic states, in the DFT code, 4 runs (128 to 129 atoms): 23 to 38 s each on one H100.", "r²SCAN single point, with a search for lower electronic states, in the DFT code, 2 runs (108 to 128 atoms): 49 to 52 s each on one H200.", "PBEsol single point, with a search for lower electronic states, in the DFT code (128 atoms): 22 s on one H200.", "RPBE single point, with a search for lower electronic states, in the DFT code (128 atoms): 20 s on one H200.", "r²SCAN relaxations of forms, paths and saddles in the DFT code, 4 runs (108 to 109 atoms): 287 to 868 s each on 8 vCPUs (AMD EPYC, Intel Xeon).", "r²SCAN single point, with a search for lower electronic states, in the DFT code (108 atoms): 1,091 s on 16 vCPUs (Intel Xeon).", "PBEsol single point, with a search for lower electronic states, in the DFT code, 4 runs (108 to 109 atoms): 189 to 496 s each on 8 vCPUs (AMD EPYC, Intel Xeon).", "RPBE single point, with a search for lower electronic states, in the DFT code, 4 runs (108 to 109 atoms): 189 to 335 s each on 8 vCPUs (AMD EPYC, Intel Xeon)."]}